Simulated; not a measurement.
{"material": "I4/mcm CuAl₂(110) on I-42d CdGeAs₂(110)", "family": "metals on semiconductors and insulators", "design": {"substrate": "CdGeAs2", "film": "CuAl2", "fit": 1}, "method": "One abrupt interface between two stoichiometric slabs in vacuum, at 0 K, with the film strained to the substrate. Indices are on the axes of each space group's standard setting. Each crystal was relaxed beforehand in r²SCAN+rVV10 in VASP. The learned potential PET-MAD ranked its faces and endings, and with D3 chose the arrangement, and but for magnetic metals and some other magnets set the film's thinning and inner displacements and each slab's far face, which DFT holds as they are. r²SCAN+rVV10 in our DFT code (PAW, 480 eV, dipole correction) relaxed up to 6 Å on each side of the interface, and the same atoms of each slab alone, for up to three pairs of endings. The values are those of the pair with the highest work of separation less the cost of its two cuts, which is the potential's less what the bare slabs gain in DFT. Band edges are those of the unstrained bulk crystals in HSE06, plus any spin–orbit shift from r²SCAN in VASP, lined up by the atoms' potentials in each slab's middle, and followed to the interface along any field there.", "check_against_measurements": {"summary": "The barriers were compared with published measurements on 249 pairs, whatever face was measured and with a pair's two barriers related by its measured gap, and were 0.45 eV off for electrons and 0.53 for holes (root mean square), with the largest misses on wide gaps. Their differences between two substrates under one metal beat predicting none, though for electrons only narrowly without the gaps of over 5 eV, but those between two metals on one substrate didn't: they were 0.44 eV off against 0.38, though 70% of those measured at 0.2 eV or more had the right sign. The works were compared with those of 62 pairs, mostly from liquid drops on ceramics or glass and then raised by 28% (the median by which the solid metals' calculated surface energies exceed their liquids' measured surface tensions), and were 0.76 J/m² too high on average, most of all on nitrides, SiC and diamond, and their differences were worse than predicting none (1.04 against 0.54 J/m²). The dipole is unchecked. Where two metals' barriers were calculated to differ by 0.65 eV or more, the measured difference was typically a third of that, so a ranking of metals is the calculation's, and may not hold in real contacts. The 25 electron barriers that were calculated at 0.6 eV or less, with 1.5 eV or more for holes, were 0.5 eV too low on average. About a fifth of the library was added after this comparison: most of its magnets, ordered alloys and semimetals, every crystal of over 24 atoms, and those with Pr, Nd or a noble gas. Eleven electron barriers with those metals, seven of them Cr's, were then 0.77 eV off, or 0.43 without Cr on BN, which was 2.2 eV too low. Three more were stopped unfinished.", "properties": {"electron barrier": {"bar": "missed, with an error in a change of substrate of 0.63 eV, against a bar of 0.40 and 1.31 for predicting no change", "least_change_taken_as_resolved": "0.65 eV"}, "hole barrier": {"bar": "missed, with an error in a change of substrate of 0.80 eV, against a bar of 0.40 and 1.71 for predicting no change", "least_change_taken_as_resolved": "0.8 eV"}}, "failed": {"a barrier's change between two metals on one substrate": "an error of 0.44 eV, against a bar of 0.40 and 0.38 for predicting no change", "work of separation": "an error in a change of 1.04 J/m², against a bar of 0.45 and 0.54 for predicting no change"}}, "known_limit": "Against measurements of liquid metals on crystals with a gap, this method's works of separation did worse than predicting no change. They are those of ideal, clean faces, and can be many times the measured ones, above all on diamond, SiC and nitrides. Our DFT code often warns that a k-mesh, which is shifted off Γ, lacks the crystal's symmetry. For 107 bulk crystals with that warning, the HSE06 gaps were within 0.1 eV of VASP's. Its effect on the slabs is untested.", "warnings": ["Nothing tests how far the two crystals would react in time, or whether this interface could be grown. Other faces, endings or oxygen contents can give very different values."], "caution": "Some of these results are doubtful; see the notes after them.", "substrate": {"formula": "CdGeAs2", "space_group": "I-42d", "lattice_lengths_A": [5.96, 5.96, 11.266], "face": "(110)", "cells_in_the_ending": 1, "outer_planes_before_relaxing": "CdGeAs₂, CdGeAs₂ at 2.2 Å", "on_the_relaxed_bare_face": "each element's outermost atom lies at a depth of 0.0 Å for As, 0.9 Å for Cd and 1.0 Å for Ge", "hse06_gap_eV": 0.45, "r2scan_rvv10_gap_without_spin_orbit_coupling_eV": 0.15, "spin_orbit_coupling_included": true, "bare_ionisation_energy_eV": 5.09, "bare_electron_affinity_eV": 4.63}, "film": {"formula": "CuAl2", "space_group": "I4/mcm", "lattice_lengths_A": [5.99, 5.99, 4.791], "face": "(110)", "cells_in_the_ending": 1, "outer_planes_before_relaxing": "Al₂, Al at 1.3 Å, Cu₂ at 2.1 Å, Al at 2.9 Å", "on_the_relaxed_bare_face": "each element's outermost atom lies at a depth of 0.0 Å for Al and 2.1 Å for Cu", "note": "The lattice lengths are the unstrained crystal's, and the bare levels the strained film's.", "bare_work_function_eV": 4.54}, "fit": "7 cells of CuAl₂(110) on 3 of CdGeAs₂(110), with [1-10] along [1-10], in 142.4 Å² and 258 atoms; the film is strained by +0.8% and −0.5% in the plane and +0.0% along its normal", "values": {"electron_barrier_eV": -0.2, "hole_barrier_eV": 0.65, "work_of_separation_J_per_m2": 1.15, "shortest_distance_across_A": 2.42, "interface_dipole_eV": 0.11}, "standard_errors": {"electron_barrier_eV": 0.2, "hole_barrier_eV": 0.2, "interface_dipole_eV": 0.2}, "definitions": {"electron_barrier_eV": "The substrate's conduction edge less the Fermi level.", "hole_barrier_eV": "The Fermi level less the substrate's valence edge.", "work_of_separation_J_per_m2": "The energy to part the interface into two relaxed slabs, with the film still strained.", "shortest_distance_across_A": "The shortest distance between an atom of the substrate and one of the film.", "interface_dipole_eV": "How far joining raises the film's levels against the substrate's, from where a common vacuum level puts them.", "standard_errors": "Rough allowances for tied endings, a field in a slab, charge in r²SCAN's bands or a semimetal's gap on the k-mesh. They aren't statistical, and leave out the method's own error."}, "search": ["the learned potential PET-MAD, with D3's dispersion, relaxed 32 placings of 2 pairs of endings, and has a work of separation of 1.33 J/m² for this one", "CdGeAs₂ ends, before relaxing and in one cell of its face, in CdGeAs₂, CdGeAs₂ at 2.2 Å", "CuAl₂ ends, before relaxing and in one cell of its face, in Al₂, Al at 1.3 Å, Cu₂ at 2.1 Å, Al at 2.9 Å"], "other_endings": ["in the same DFT with CuAl₂ ending in Al, Cu₂ at 0.8 Å, Al at 1.5 Å, Al₂ at 2.9 Å, which ranks 0.05 J/m² behind: electron barrier 0.07 eV, hole barrier 0.39 eV, dipole −0.24 eV and work of separation 1.09 J/m², with a bare work function of 4.46 eV for CuAl₂ and Cu–Ge nearest across (its joined cell's furthest atom, of As, moved 0.51 Å; less sure, for charge in r²SCAN's own bands)"], "bonding": "shortest distance across 2.42 Å (Al–As, the film's atom first); contacts within 1.17 times their covalent radii and 0.7 Å of both atoms' shortest: Al–As 7.0 per nm² at 2.42–2.69 Å, Al–Ge 2.8 per nm² at 2.59–2.74 Å, Al–Cd 4.2 per nm² at 2.75–3.01 Å", "structure": {"cell_A": [[5.049, 6.749, 0.0], [-16.055, 6.749, 0.0], [0.0, 0.0, 48.0]], "symbols": "As Cd Ge As As Cd Ge As As Cd Ge As As Cd Ge As As Cd Ge As As Cd Ge As As Cd Ge As As Cd Ge As As Cd Ge As As Cd Ge As As Cd Ge As As Cd Ge As As Cd Ge As As Cd Ge As As Cd Ge As As Cd Ge As As Cd Ge As As Cd Ge As As Cd Ge As As Cd Ge As As Cd Ge As As Cd Ge As As Cd Ge As As Cd Ge As As Cd Ge As As Cd Ge As As Cd Ge As As Cd Ge As As Cd Ge As As Cd Ge As As Cd Ge As As Cd Ge As As Cd Ge As Al Cu Cu Al Al Al Al Cu Cu Al Al Al Al Cu Cu Al Al Al Al Cu Cu Al Al Al Al Cu Cu Al Al Al Al Cu Cu Al Al Al Al Cu Cu Al Al Al Al Cu Cu Al Al Al Al Cu Cu Al Al Al Al Cu Cu Al Al Al Al Cu Cu Al Al Al Al Cu Cu Al Al Al Al Cu Cu Al Al Al Al Cu Cu Al Al Al Al Cu Cu Al Al Al Al Cu Cu Al Al Al Al Cu Cu Al Al Al Al Cu Cu Al Al Al Al Cu Cu Al Al Al Al Cu Cu Al Al Al Al Cu Cu Al Al Al", "substrate_atoms": 132, "positions_from_the_learned_potential_A": [[-11.47, 6.12, 6.75], [-6.82, 10.42, 7.62], [-2.47, 6.91, 7.67], [-9.22, 9.28, 7.17], [-9.92, 12.61, 9.17], [-5.42, 6.72, 9.19], [-8.06, 3.42, 9.28], [-5.31, 9.35, 9.47], [-8.85, 9.39, 11.29], [-1.98, 6.76, 11.43], [-6.52, 10.11, 11.43], [-11.48, 5.81, 11.51], [-5.44, 9.18, 13.4], [-8.03, 3.37, 13.52], [-5.5, 6.75, 13.52], [-9.81, 12.75, 13.64], [-11.34, 6.0, 15.5], [-6.5, 10.12, 15.63], [-1.99, 6.75, 15.63], [-8.96, 9.18, 15.75], [-9.95, 12.56, 17.61], [-5.5, 6.75, 17.73], [-8.03, 3.37, 17.73], [-5.3, 9.38, 17.85], [-8.81, 9.38, 19.72], [-1.99, 6.75, 19.84], [-6.5, 10.12, 19.84], [-11.48, 5.81, 19.96], [-5.44, 9.18, 21.83], [-8.03, 3.37, 21.95], [-5.5, 6.75, 21.95], [-9.81, 12.75, 22.07], [-11.28, 5.93, 23.86], [-6.5, 10.07, 24.05], [-1.96, 6.79, 24.06], [-8.96, 9.17, 24.14], [-9.84, 12.48, 25.88], [-5.56, 6.79, 26.02], [-3.11, 10.16, 26.18], [-5.41, 9.39, 26.35], [-9.03, 9.31, 28.08], [-8.83, 6.55, 28.54], [-6.76, 10.26, 28.22], [-11.52, 5.98, 28.32], [2.6, 6.12, 6.75], [2.2, 3.68, 7.62], [-9.5, 6.91, 7.67], [-0.2, 2.53, 7.17], [-0.9, 5.86, 9.17], [-12.45, 6.72, 9.19], [-10.05, 10.17, 9.28], [-12.35, 9.35, 9.47], [0.17, 2.64, 11.29], [-9.01, 6.76, 11.43], [2.5, 3.36, 11.43], [2.59, 5.81, 11.51], [-12.48, 9.18, 13.4], [-10.01, 10.12, 13.52], [-12.54, 6.75, 13.52], [-0.79, 6.0, 13.64], [2.73, 6.0, 15.5], [2.52, 3.37, 15.63], [-9.02, 6.75, 15.63], [0.06, 2.43, 15.75], [-0.93, 5.81, 17.61], [-12.54, 6.75, 17.73], [-10.01, 10.12, 17.73], [-12.33, 9.38, 17.85], [0.21, 2.63, 19.72], [-9.02, 6.75, 19.84], [2.52, 3.37, 19.84], [2.59, 5.81, 19.96], [-12.48, 9.18, 21.83], [-10.01, 10.12, 21.95], [-12.54, 6.75, 21.95], [-0.79, 6.0, 22.07], [2.72, 6.0, 23.95], [2.46, 3.38, 24.02], [-9.01, 6.75, 24.05], [0.01, 2.47, 24.21], [-0.88, 5.86, 26.09], [-12.47, 6.78, 25.97], [-10.15, 10.06, 26.04], [-12.43, 9.35, 26.26], [0.35, 2.59, 28.11], [-15.84, 6.71, 28.03], [-13.29, 9.93, 28.51], [2.78, 5.64, 28.31], [-4.44, 6.12, 6.75], [-4.83, 3.68, 7.62], [4.57, 6.91, 7.67], [-2.18, 9.28, 7.17], [-7.94, 5.86, 9.17], [1.62, 6.72, 9.19], [-1.03, 3.42, 9.28], [-3.33, 2.6, 9.47], [-1.82, 9.39, 11.29], [0.01, 0.01, 11.43], [-4.54, 3.36, 11.43], [-4.45, 5.81, 11.51], [-3.46, 2.43, 13.4], [-0.99, 3.37, 13.52], [1.53, 6.75, 13.52], [-7.82, 6.0, 13.64], [-4.3, 6.0, 15.5], [-4.51, 3.37, 15.63], [-0.0, 0.0, 15.63], [-1.92, 9.18, 15.75], [-7.97, 5.81, 17.61], [1.53, 6.75, 17.73], [-0.99, 3.37, 17.73], [-3.31, 2.63, 17.85], [-1.78, 9.38, 19.72], [-0.0, 0.0, 19.84], [-4.51, 3.37, 19.84], [-4.45, 5.81, 19.96], [-3.46, 2.43, 21.83], [-0.99, 3.37, 21.95], [1.53, 6.75, 21.95], [-7.82, 6.0, 22.07], [-4.27, 5.97, 23.92], [-4.5, 3.34, 24.08], [-0.02, 0.03, 24.02], [-1.95, 9.22, 24.22], [-8.01, 5.85, 26.1], [1.6, 6.82, 26.2], [-1.04, 3.4, 26.22], [-3.35, 2.68, 26.39], [-1.87, 9.59, 28.24], [-2.19, 6.85, 28.09], [-4.42, 3.4, 28.51], [-4.76, 5.87, 28.38], [1.04, 4.48, 41.25], [1.33, 6.88, 40.83], [3.27, 5.44, 40.83], [-0.9, 5.92, 40.12], [1.86, 5.57, 38.73], [0.21, 3.37, 38.73], [-0.9, 5.92, 37.39], [3.27, 5.44, 36.64], [1.33, 6.88, 36.64], [1.04, 4.48, 35.88], [-0.11, 6.98, 34.59], [-1.71, 4.84, 34.57], [1.03, 4.45, 33.23], [1.29, 6.87, 32.52], [3.2, 5.42, 32.39], [-0.92, 5.88, 31.58], [1.6, 5.63, 30.43], [0.09, 3.46, 30.4], [-10.56, 13.15, 41.25], [0.74, 2.06, 40.83], [-13.38, 7.37, 40.83], [-1.49, 1.1, 40.12], [-14.79, 7.5, 38.73], [-11.38, 12.05, 38.73], [-1.49, 1.1, 37.39], [-13.38, 7.37, 36.64], [0.74, 2.06, 36.64], [-10.56, 13.15, 35.88], [-0.67, 2.15, 34.56], [2.76, 6.75, 34.55], [-10.6, 13.15, 33.19], [0.72, 2.07, 32.42], [-13.36, 7.4, 32.39], [-1.55, 1.11, 31.62], [-14.87, 7.4, 30.48], [-11.53, 12.11, 30.32], [-11.15, 8.33, 41.25], [-10.86, 10.74, 40.83], [-8.92, 9.29, 40.83], [-13.09, 9.78, 40.12], [-10.33, 9.43, 38.73], [-11.98, 7.23, 38.73], [-13.09, 9.78, 37.39], [-8.92, 9.3, 36.64], [-10.86, 10.74, 36.64], [-11.15, 8.33, 35.88], [-12.27, 10.86, 34.51], [-13.89, 8.7, 34.53], [-11.16, 8.37, 33.18], [-10.9, 10.74, 32.3], [-8.91, 9.31, 32.37], [-13.17, 9.79, 31.35], [-10.31, 9.43, 30.25], [-11.95, 7.31, 30.36], [-6.7, 10.26, 41.25], [-11.45, 5.92, 40.83], [-9.51, 4.47, 40.83], [-8.63, 11.71, 40.12], [-10.92, 4.61, 38.73], [-7.52, 9.16, 38.73], [-8.63, 11.71, 37.39], [-9.52, 4.47, 36.64], [-11.45, 5.92, 36.64], [-6.69, 10.26, 35.88], [-12.86, 6.04, 34.52], [-9.45, 10.63, 34.5], [-6.63, 10.23, 33.18], [-11.42, 5.92, 32.41], [-9.47, 4.48, 32.43], [-8.6, 11.71, 31.84], [-10.73, 4.6, 30.37], [-7.32, 9.11, 30.44], [-7.29, 5.44, 41.25], [-6.99, 7.85, 40.83], [-5.06, 6.4, 40.83], [-9.22, 6.88, 40.12], [-6.46, 6.54, 38.73], [-8.11, 4.34, 38.73], [-9.22, 6.89, 37.39], [-5.06, 6.4, 36.64], [-6.99, 7.85, 36.64], [-7.29, 5.44, 35.88], [-8.42, 7.99, 34.52], [-10.02, 5.82, 34.54], [-7.32, 5.47, 33.21], [-6.97, 7.82, 32.44], [-5.07, 6.37, 32.45], [-9.23, 6.92, 31.63], [-6.44, 6.45, 30.29], [-7.99, 4.26, 30.25], [-2.83, 7.37, 41.25], [-2.53, 9.78, 40.83], [-0.6, 8.33, 40.83], [-4.76, 8.81, 40.12], [-2.01, 8.46, 38.73], [-3.65, 6.27, 38.73], [-4.76, 8.81, 37.39], [-0.6, 8.33, 36.64], [-2.53, 9.78, 36.64], [-2.83, 7.37, 35.88], [-3.96, 9.89, 34.55], [-5.57, 7.73, 34.55], [-2.85, 7.35, 33.25], [-2.54, 9.77, 32.46], [-0.63, 8.3, 32.51], [-4.7, 8.76, 31.6], [-2.05, 8.35, 30.51], [-3.57, 6.28, 30.51], [-3.42, 2.55, 41.25], [-3.12, 4.96, 40.83], [-1.19, 3.51, 40.83], [-5.35, 3.99, 40.12], [-2.6, 3.64, 38.73], [0.81, 8.2, 38.73], [-5.35, 3.99, 37.39], [-1.19, 3.51, 36.64], [-3.13, 4.96, 36.64], [-3.42, 2.55, 35.88], [-4.56, 5.07, 34.57], [-6.17, 2.92, 34.56], [-3.43, 2.52, 33.2], [-3.14, 4.93, 32.48], [-1.21, 3.49, 32.53], [-5.39, 3.98, 31.76], [-2.62, 3.58, 30.47], [0.73, 8.22, 30.43]], "relaxed_positions_A": [[-11.47, 6.12, 6.75], [-6.82, 10.42, 7.62], [-2.47, 6.91, 7.67], [-9.22, 9.28, 7.17], [-9.92, 12.61, 9.17], [-5.42, 6.72, 9.19], [-8.06, 3.42, 9.28], [-5.31, 9.35, 9.47], [-8.85, 9.39, 11.29], [-1.98, 6.76, 11.43], [-6.52, 10.11, 11.43], [-11.48, 5.81, 11.51], [-5.44, 9.18, 13.4], [-8.03, 3.37, 13.52], [-5.5, 6.75, 13.52], [-9.81, 12.75, 13.64], [-11.34, 6.0, 15.5], [-6.5, 10.12, 15.63], [-1.99, 6.75, 15.63], [-8.96, 9.18, 15.75], [-9.95, 12.56, 17.61], [-5.5, 6.75, 17.73], [-8.03, 3.37, 17.73], [-5.3, 9.38, 17.85], [-8.81, 9.38, 19.72], [-1.99, 6.75, 19.84], [-6.5, 10.12, 19.84], [-11.48, 5.81, 19.96], [-5.44, 9.18, 21.83], [-8.03, 3.37, 21.95], [-5.5, 6.75, 21.95], [-9.81, 12.75, 22.07], [-11.29, 5.92, 23.85], [-6.56, 10.07, 24.01], [-1.97, 6.78, 24.07], [-9.0, 9.14, 24.14], [-9.84, 12.46, 25.89], [-5.56, 6.78, 26.02], [-3.15, 10.14, 26.18], [-5.45, 9.38, 26.28], [-9.06, 9.3, 28.1], [-8.86, 6.55, 28.54], [-6.74, 10.21, 28.21], [-11.55, 5.94, 28.33], [2.6, 6.12, 6.75], [2.2, 3.68, 7.62], [-9.5, 6.91, 7.67], [-0.2, 2.53, 7.17], [-0.9, 5.86, 9.17], [-12.45, 6.72, 9.19], [-10.05, 10.17, 9.28], [-12.35, 9.35, 9.47], [0.17, 2.64, 11.29], [-9.01, 6.76, 11.43], [2.5, 3.36, 11.43], [2.59, 5.81, 11.51], [-12.48, 9.18, 13.4], [-10.01, 10.12, 13.52], [-12.54, 6.75, 13.52], [-0.79, 6.0, 13.64], [2.73, 6.0, 15.5], [2.52, 3.37, 15.63], [-9.02, 6.75, 15.63], [0.06, 2.43, 15.75], [-0.93, 5.81, 17.61], [-12.54, 6.75, 17.73], [-10.01, 10.12, 17.73], [-12.33, 9.38, 17.85], [0.21, 2.63, 19.72], [-9.02, 6.75, 19.84], [2.52, 3.37, 19.84], [2.59, 5.81, 19.96], [-12.48, 9.18, 21.83], [-10.01, 10.12, 21.95], [-12.54, 6.75, 21.95], [-0.79, 6.0, 22.07], [2.72, 6.01, 23.95], [2.45, 3.39, 24.01], [-9.02, 6.73, 24.05], [0.0, 2.46, 24.2], [-0.89, 5.86, 26.09], [-12.46, 6.79, 25.97], [-10.17, 10.05, 26.05], [-12.45, 9.35, 26.23], [0.34, 2.6, 28.11], [-15.84, 6.72, 28.04], [-13.28, 9.93, 28.49], [2.79, 5.65, 28.32], [-4.44, 6.12, 6.75], [-4.83, 3.68, 7.62], [4.57, 6.91, 7.67], [-2.18, 9.28, 7.17], [-7.94, 5.86, 9.17], [1.62, 6.72, 9.19], [-1.03, 3.42, 9.28], [-3.33, 2.6, 9.47], [-1.82, 9.39, 11.29], [0.01, 0.01, 11.43], [-4.54, 3.36, 11.43], [-4.45, 5.81, 11.51], [-3.46, 2.43, 13.4], [-0.99, 3.37, 13.52], [1.53, 6.75, 13.52], [-7.82, 6.0, 13.64], [-4.3, 6.0, 15.5], [-4.51, 3.37, 15.63], [0.0, 0.0, 15.63], [-1.92, 9.18, 15.75], [-7.97, 5.81, 17.61], [1.53, 6.75, 17.73], [-0.99, 3.37, 17.73], [-3.31, 2.63, 17.85], [-1.78, 9.38, 19.72], [0.0, 0.0, 19.84], [-4.51, 3.37, 19.84], [-4.45, 5.81, 19.96], [-3.46, 2.43, 21.83], [-0.99, 3.37, 21.95], [1.53, 6.75, 21.95], [-7.82, 6.0, 22.07], [-4.27, 5.96, 23.91], [-4.53, 3.33, 24.07], [-0.01, 0.02, 24.04], [-1.97, 9.21, 24.22], [-8.02, 5.82, 26.09], [1.61, 6.84, 26.21], [-1.05, 3.4, 26.21], [-3.36, 2.69, 26.36], [-1.9, 9.61, 28.26], [-2.21, 6.83, 28.11], [-4.4, 3.4, 28.5], [-4.83, 5.88, 28.43], [1.04, 4.49, 41.33], [1.33, 6.89, 40.9], [3.27, 5.45, 40.91], [-0.9, 5.93, 40.2], [1.86, 5.58, 38.8], [0.22, 3.38, 38.8], [-0.9, 5.93, 37.47], [3.27, 5.45, 36.72], [1.33, 6.89, 36.72], [1.04, 4.48, 35.95], [-0.09, 6.99, 34.64], [-1.7, 4.85, 34.63], [1.05, 4.45, 33.29], [1.31, 6.86, 32.55], [3.23, 5.44, 32.42], [-0.91, 5.89, 31.55], [1.62, 5.63, 30.45], [0.11, 3.47, 30.41], [-10.56, 13.16, 41.33], [0.74, 2.07, 40.9], [-13.38, 7.37, 40.91], [-1.49, 1.11, 40.2], [-14.79, 7.51, 38.8], [-11.38, 12.06, 38.8], [-1.49, 1.11, 37.47], [-13.38, 7.38, 36.72], [0.74, 2.07, 36.72], [-10.56, 13.16, 35.95], [-0.68, 2.15, 34.61], [2.77, 6.76, 34.6], [-10.59, 13.16, 33.24], [0.74, 2.07, 32.44], [-13.35, 7.39, 32.45], [-1.55, 1.14, 31.64], [-14.82, 7.37, 30.51], [-11.51, 12.08, 30.33], [-11.15, 8.34, 41.33], [-10.86, 10.75, 40.9], [-8.92, 9.3, 40.91], [-13.08, 9.79, 40.2], [-10.33, 9.44, 38.8], [-11.97, 7.24, 38.8], [-13.08, 9.79, 37.47], [-8.92, 9.3, 36.72], [-10.86, 10.75, 36.72], [-11.15, 8.34, 35.95], [-12.27, 10.87, 34.56], [-13.88, 8.71, 34.59], [-11.14, 8.35, 33.23], [-10.89, 10.73, 32.35], [-8.91, 9.3, 32.38], [-13.18, 9.8, 31.37], [-10.36, 9.41, 30.27], [-11.98, 7.29, 30.37], [-6.7, 10.27, 41.33], [-11.45, 5.93, 40.9], [-9.51, 4.48, 40.91], [-8.63, 11.71, 40.2], [-10.92, 4.62, 38.8], [-7.52, 9.17, 38.8], [-8.63, 11.72, 37.47], [-9.51, 4.48, 36.72], [-11.45, 5.93, 36.72], [-6.69, 10.27, 35.95], [-12.86, 6.03, 34.58], [-9.43, 10.63, 34.55], [-6.64, 10.23, 33.23], [-11.4, 5.92, 32.44], [-9.46, 4.47, 32.48], [-8.58, 11.69, 31.81], [-10.76, 4.59, 30.4], [-7.31, 9.07, 30.46], [-7.29, 5.45, 41.33], [-6.99, 7.86, 40.9], [-5.06, 6.41, 40.91], [-9.22, 6.89, 40.2], [-6.46, 6.54, 38.8], [-8.11, 4.35, 38.8], [-9.22, 6.9, 37.47], [-5.06, 6.41, 36.72], [-6.99, 7.86, 36.72], [-7.29, 5.45, 35.95], [-8.42, 7.99, 34.59], [-10.02, 5.82, 34.59], [-7.29, 5.44, 33.27], [-6.97, 7.8, 32.49], [-5.05, 6.38, 32.51], [-9.23, 6.92, 31.66], [-6.46, 6.43, 30.33], [-8.01, 4.25, 30.28], [-2.83, 7.38, 41.33], [-2.53, 9.79, 40.9], [-0.6, 8.34, 40.91], [-4.76, 8.82, 40.2], [-2.0, 8.47, 38.8], [-3.65, 6.28, 38.8], [-4.76, 8.82, 37.47], [-0.6, 8.34, 36.72], [-2.53, 9.79, 36.72], [-2.83, 7.38, 35.95], [-3.95, 9.88, 34.6], [-5.56, 7.73, 34.6], [-2.82, 7.35, 33.29], [-2.52, 9.77, 32.5], [-0.6, 8.31, 32.55], [-4.66, 8.75, 31.62], [-2.01, 8.34, 30.53], [-3.56, 6.28, 30.53], [-3.42, 2.56, 41.33], [-3.12, 4.96, 40.9], [-1.19, 3.52, 40.91], [-5.35, 4.0, 40.2], [-2.6, 3.65, 38.8], [0.81, 8.2, 38.8], [-5.35, 4.0, 37.47], [-1.19, 3.52, 36.72], [-3.12, 4.97, 36.72], [-3.42, 2.56, 35.95], [-4.56, 5.06, 34.62], [-6.15, 2.93, 34.62], [-3.4, 2.52, 33.25], [-3.12, 4.93, 32.52], [-1.18, 3.51, 32.56], [-5.37, 3.99, 31.83], [-2.59, 3.6, 30.48], [0.78, 8.22, 30.44]], "largest_force_eV_per_A": 0.015}, "notes_on_the_results": {"warnings": ["The Fermi level has reached r²SCAN's own conduction band, whose carriers hold it back, so the barriers are less sure. The edges are read just behind the relaxed atoms.", "A negative barrier's size isn't reliable, since the edges were corrected after the charge had settled, and the k-mesh misses the band's extremum. It means that there is little or no barrier, and that the other is about the gap."]}, "run_times": ["structure search with the learned potential PET-MAD and D3 (258 atoms): 460 s on 16 vCPUs (AMD EPYC).", "r²SCAN+rVV10 potentials and edges of a bulk crystal in our DFT code (8 atoms): 8 s on 16 vCPUs (AMD EPYC).", "HSE06 band edges of a bulk crystal in our DFT code (8 atoms): 21 s on 16 vCPUs (AMD EPYC).", "r²SCAN+rVV10 relaxation of a slab in our DFT code, 5 runs (126 to 258 atoms): 81 to 2,065 s each on 16 vCPUs (AMD EPYC, Intel Xeon).", "r²SCAN+rVV10 single point of a slab in our DFT code, 2 runs (258 atoms): 405 to 410 s each on 60 vCPUs (Intel Xeon).", "r²SCAN+rVV10 single point of a slab in our DFT code, 3 runs (126 to 132 atoms): 74 to 304 s each on 16 vCPUs (AMD EPYC, Intel Xeon)."]}